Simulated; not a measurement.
{"material": "amorphous Si₈₂Y₁₃Sc₅ oxynitride with 38% N", "family": "silicate, aluminate and oxynitride glasses", "design": {"Al": 0, "Mg": 0, "Sr": 0, "La": 0, "Y": 13, "Sc": 5, "Ta": 0, "Ti": 0, "nitrogen": 38}, "nominal_atomic_percent": {"Si": 31.48, "Y": 4.99, "Sc": 1.92, "O": 38.2, "N": 23.41}, "method": "One small cell of this glass, which a learned potential quenched from the melt. r²SCAN in the DFT code relaxed the atoms without spin, in a cell whose volume the potential had set, and HSE06 was run on the result. A gap lies between a cell's highest filled and lowest empty levels at Γ, so tail and defect states count. The formation energy is from the elements' crystals and O₂ and N₂ molecules, with no correction. The quench is many orders of magnitude faster than any real melt's, and the glass has no hydrogen or pores, so a deposited film may be denser or lighter. This composition may crystallise, unmix or lose nitrogen when it is really melted.", "check_against_measurements": "None of these values has been checked against measurements.", "atoms_in_the_cell": {"N": 20, "O": 31, "Sc": 2, "Si": 26, "Y": 4}, "shows_crystalline_order": false, "formation_energy_ev_per_atom": -2.254, "r2scan_gap_ev": 3.281, "hse06_gap_ev": 4.232, "relaxation": {"converged": true, "steps": 7, "energy_change_ev": -0.133, "largest_force_left_ev_per_angstrom": 0.041}, "structure_from_the_learned_potential": {"cubic_cell_side_angstrom": 10.198, "positions_angstrom": {"N": [[9.086, 3.223, 2.602], [7.091, 4.901, 8.486], [1.235, 3.891, 8.091], [10.1, 10.119, 4.241], [4.919, 3.846, 1.345], [4.886, 2.459, 5.345], [4.668, 10.077, 4.776], [2.156, 6.504, 7.685], [1.75, 7.984, 5.332], [7.352, 0.859, 4.764], [7.802, 3.755, 0.588], [1.233, 1.868, 3.117], [3.705, 1.11, 7.443], [4.88, 9.769, 9.397], [4.142, 8.215, 6.929], [9.791, 5.402, 9.753], [7.766, 8.87, 3.192], [6.831, 4.384, 3.357], [2.138, 0.934, 5.624], [10.117, 2.478, 5.81]], "O": [[9.052, 3.037, 8.442], [5.291, 6.269, 1.961], [0.98, 3.308, 0.746], [10.138, 7.549, 3.508], [9.054, 8.57, 5.732], [1.849, 9.225, 7.749], [6.301, 1.121, 7.338], [4.193, 4.738, 3.918], [6.213, 7.433, 8.605], [5.296, 4.922, 6.451], [9.098, 7.783, 8.602], [8.436, 6.091, 2.231], [4.876, 8.865, 1.837], [2.487, 9.812, 0.779], [0.874, 4.619, 3.152], [7.859, 5.731, 6.078], [9.263, 1.076, 0.903], [2.853, 7.213, 2.421], [2.444, 5.239, 10.024], [0.518, 5.411, 5.821], [3.914, 7.298, 9.566], [0.842, 1.29, 8.106], [6.784, 1.635, 1.675], [1.214, 7.554, 10.007], [2.839, 4.441, 5.936], [6.563, 8.482, 5.963], [7.312, 3.261, 6.15], [4.492, 1.061, 1.548], [4.776, 7.507, 4.225], [9.343, 8.059, 1.033], [5.335, 2.197, 9.53]], "Sc": [[7.789, 7.483, 7.171], [6.074, 0.089, 3.154]], "Si": [[2.399, 6.717, 9.347], [0.63, 3.232, 2.376], [3.85, 1.081, 5.646], [5.04, 8.58, 5.485], [0.287, 8.53, 4.833], [5.073, 1.01, 8.425], [4.063, 9.876, 0.748], [8.311, 2.246, 1.366], [8.447, 4.318, 9.297], [5.349, 4.714, 2.718], [0.772, 1.423, 4.707], [4.352, 4.075, 5.429], [1.041, 4.403, 9.743], [6.866, 4.699, 6.852], [8.369, 9.73, 4.584], [4.854, 8.265, 8.519], [5.376, 2.316, 0.971], [7.978, 4.53, 2.165], [2.427, 7.993, 6.846], [2.082, 0.588, 7.339], [0.156, 2.645, 7.496], [9.821, 7.171, 9.875], [6.516, 1.834, 5.852], [1.641, 5.054, 6.923], [8.767, 7.659, 2.528], [4.399, 7.492, 2.63]], "Y": [[2.041, 6.089, 4.041], [5.396, 5.422, 9.918], [9.08, 4.245, 4.843], [0.662, 10.181, 1.793]]}}, "structure_relaxed_by_dft": {"cubic_cell_side_angstrom": 10.198, "positions_angstrom": {"N": [[9.084, 3.219, 2.662], [7.043, 4.841, 8.518], [1.244, 3.897, 8.094], [10.114, 10.155, 4.236], [4.919, 3.829, 1.323], [4.882, 2.452, 5.362], [4.662, 10.074, 4.772], [2.124, 6.524, 7.677], [1.762, 7.989, 5.302], [7.351, 0.876, 4.748], [7.826, 3.779, 0.622], [1.254, 1.891, 3.112], [3.711, 1.084, 7.447], [4.874, 9.742, 9.388], [4.127, 8.216, 6.915], [9.774, 5.41, 9.737], [7.773, 8.896, 3.184], [6.82, 4.36, 3.372], [2.132, 0.934, 5.641], [10.143, 2.497, 5.825]], "O": [[9.063, 3.042, 8.455], [5.328, 6.243, 1.957], [0.97, 3.321, 0.755], [10.166, 7.613, 3.453], [9.056, 8.578, 5.687], [1.827, 9.224, 7.744], [6.301, 1.075, 7.329], [4.19, 4.733, 3.909], [6.19, 7.395, 8.577], [5.302, 4.921, 6.45], [9.083, 7.776, 8.573], [8.442, 6.093, 2.29], [4.892, 8.837, 1.846], [2.517, 9.791, 0.808], [0.848, 4.65, 3.154], [7.865, 5.719, 6.124], [9.281, 1.119, 0.907], [2.895, 7.135, 2.396], [2.42, 5.266, 10.029], [0.524, 5.414, 5.809], [3.884, 7.295, 9.543], [0.852, 1.297, 8.13], [6.801, 1.655, 1.691], [1.178, 7.574, 10.012], [2.844, 4.475, 5.919], [6.551, 8.495, 5.956], [7.313, 3.243, 6.181], [4.525, 1.039, 1.545], [4.768, 7.497, 4.221], [9.265, 8.047, 0.993], [5.353, 2.173, 9.519]], "Sc": [[7.787, 7.514, 7.138], [6.079, 0.119, 3.17]], "Si": [[2.356, 6.739, 9.342], [0.624, 3.255, 2.388], [3.842, 1.07, 5.654], [5.03, 8.574, 5.476], [0.303, 8.554, 4.808], [5.078, 0.98, 8.421], [4.087, 9.85, 0.757], [8.324, 2.269, 1.399], [8.432, 4.306, 9.309], [5.353, 4.688, 2.709], [0.789, 1.44, 4.709], [4.353, 4.075, 5.432], [1.027, 4.407, 9.748], [6.864, 4.684, 6.866], [8.382, 9.755, 4.569], [4.839, 8.246, 8.497], [5.401, 2.295, 0.952], [7.991, 4.536, 2.205], [2.409, 8.009, 6.828], [2.077, 0.588, 7.353], [0.166, 2.642, 7.514], [9.792, 7.179, 9.85], [6.506, 1.826, 5.864], [1.63, 5.063, 6.925], [8.769, 7.677, 2.513], [4.419, 7.464, 2.624]], "Y": [[2.087, 6.051, 4.052], [5.35, 5.406, 9.888], [9.105, 4.236, 4.861], [0.68, 0.039, 1.818]]}}, "run_times": ["a learned potential's quench at 7 K/ps in LAMMPS, 4 melts to a run, 4 runs (399 to 401 atoms): 3,605 to 3,892 s each on 4 vCPUs (AMD EPYC).", "a learned potential's quench of 6 small cells in LAMMPS (81 atoms): 374 s on 4 vCPUs (AMD EPYC).", "r²SCAN relaxation, 6 runs (78 to 83 atoms): 35 to 63 s each on 16 vCPUs (Intel Xeon).", "r²SCAN single point, 6 runs (78 to 83 atoms): 6 to 14 s each on 16 vCPUs (Intel Xeon).", "HSE06 single point, 6 runs (78 to 83 atoms): 16 to 26 s each on 16 vCPUs (Intel Xeon)."]}